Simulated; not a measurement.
{"formula": "FrPd2Cl8", "space_group": "P2/m", "property": "orbital make-up of the electronic states", "method": {"name": "r²SCAN+rVV10, with Löwdin's projections of the states", "program": "our DFT code", "known_error": "In our tests on 61 crystals, our DFT code and VASP agreed within 0.05 eV on a centre and 1 point on a share nine times in ten, but another choice of orbitals often changes a share by 10 to 60% of itself, and typically moves a centre by 0.1 eV, or by 0.3 for an early metal's d and 0.7 for a metal's p."}, "notes": ["Our DFT code projects the states on free atoms' orbitals, made orthogonal by Löwdin's method, and our own script averages over energy, so counts and shares are approximate.", "A shell's centre is the mean energy of the middle 80% of its filled states, over all its element's atoms, and its marks are the means around their 10% and 90% points. Its count includes its share of the bonds, so a formally empty shell has one too.", "Energies are from the Fermi level, and states are counted down to −12 eV, or −17 for Cl 3p. A shell may have gaps between its marks, so its centre is a mean and needn't be a level. Weight in a distant band can pull a mark far out, and the centre too.", "Densities of states are of both spins, and are converged to about 5%, except beside narrow peaks and in dips. Those at the Fermi level are averaged over about 0.1 eV, so beside a steep edge they take in its tail.", "The empty d shell of Fr isn't projected on, though those of Ca, Sr and Ba are. So the other atoms' figures take in part of that weight, and can read up to about a fifth higher than they would beside one of those three.", "The rest of the states lies in shells that aren't named, such as most elements' outer s, or in no orbital, as between the atoms. Most metals' empty p shells aren't projected on, so their neighbours' counts and shares take in part of that weight.", "The values leave out spin–orbit coupling.", "The remaining notes are on the crystal's structure and ground state.", "Nearly all the compounds of Fr from which the hull is built are copies of like elements' compounds, so a missing competing phase is likelier than usual."], "caution": "The crystal's structure or ground state is in some doubt; see the notes after the results.", "structure": {"cell": {"a": 6.4, "b": 4.863, "c": 10.182, "beta": 93.72}, "sites": [["Fr", "1a", 0, 0, 0], ["Pd", "2n", 0.4473, 0.5, 0.6639], ["Cl", "2m", 0.468, 0, 0.6878], ["Cl", "2n", 0.1409, 0.5, 0.7682], ["Cl", "2n", 0.2536, 0.5, 0.4603], ["Cl", "2n", 0.3575, 0.5, 0.138]], "relaxed_in": "r²SCAN+rVV10", "starting_structure": "a guess, made by putting other elements into another crystal's structure, with its cell estimated from like compounds, by learned potentials and a fit to DFT's volumes"}, "values": {"filled_shells": {"Pd 4d": {"electrons_per_atom": 8.4, "centre_eV": -3.39, "lower_mark_eV": -5.2, "upper_mark_eV": -0.9}, "Cl 3p": {"electrons_per_atom": 5.3, "centre_eV": -2.08, "lower_mark_eV": -4.9, "upper_mark_eV": -0.6}}, "states_at_the_fermi_level_per_eV_per_atom": 0.1, "mean_states_per_eV_per_atom_in_ranges_from_the_fermi_level": {"−1.5 to 0 eV": 1.5, "−0.3 to 0 eV": 0.12, "0 to 0.3 eV": 0.1, "0 to 1.5 eV": 0.23}, "shares_at_the_fermi_level_percent": {"Cl 3p": 62, "Pd 4d": 32, "the rest": 6}, "states_at_the_fermi_level_per_eV_per_atom_of_its_element": {"Pd 4d": 0.18, "Cl 3p": 0.09}}, "ground_state": {"method": "r²SCAN+rVV10", "program": "our DFT code", "energy_above_hull_meV_per_atom": 75, "magnetic_order": "none"}, "notes_on_the_results": {"notes": ["Within 1.5 eV of the Fermi level the density of states, per eV and atom and averaged over about 0.1 eV, is highest (2.61) at −0.65 eV. It stays above half of that from −1.33 to −0.43 eV. Within 1.5 eV of the Fermi level it is lowest (0.094) at +0.40 eV.", "The remaining notes are on the crystal's structure and ground state.", "In our runs, under 1% of the halogen-rich crystals that began from a measured structure were metals without moments. So the real crystal may distort, split its valences or take moments, and have a gap, though HSE06 seldom opened one in such a metal's own structure."]}, "run_times": {"this_property": ["Our DFT code, r²SCAN+rVV10 single point with density of states (11 atoms, 168 k-points, 1,078-point k-mesh for the density of states): 69 s on 16 vCPUs (Intel Xeon)."]}}